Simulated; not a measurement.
{"series": "Mg clusters on monolayer MoSe₂", "what_changes": "the number of atoms", "about": "These values are gathered from the members' own records, and the series may have further members that aren't given here. A pair of members is compared in the methods that have both. The methods disagree on it if two put it in opposite orders, each by more than any stated margin, and it's otherwise too close to tell if one is within that margin. Signs are counted likewise. A percentage is null where the mean size is within the margin. Agreement between methods doesn't show that they're right.", "quantities": [{"quantity": "heaped less flat, for the whole cluster (positive if flat is lower), in eV", "methods_and_checks": ["Slab DFT in our DFT code, on the lowest flat and heaped clusters that a search with learned potentials and DFT found. Each semilocal method relaxed those, and any hybrid's or VASP's values are single points. A positive binding is a gain. One that breaks or much stretches a bond of the slab counts as reacted, and is used only where no other was found, or where most clusters react. A cluster is heaped if an atom sits on top of others, or stands over 1.2 Å above one and clearly further from the slab, so an upright one counts. Any other is called flat, and can be tilted, puckered or even three-dimensional. Either may be a saddle. This method missed our own marks against measurements. In r²SCAN+rVV10, dimers' binding on metals had a median error of 47% (0.09 eV; always guessing the measured median gives 34%), too strong in 6 of 14, with the right sign in 10 of 11 changes over 0.1 eV. Lone atoms' binding, nearly all on metals, had a median error of 26% (0.53 eV; always guessing the measured median gives 15%), too strong in 21 of 26, with the right sign in 48 of 62 changes over 0.1 eV. Whether the flat cluster of six is the lower gave the observed wetting in 50 of 59 pairs, and wrongly said 'wets' in 9 and 'does not wet' in 0, while guessing that metals alone are wetted gets 50. No nitride, silica or passivated face was among these. The search can miss a form's lowest cluster, and the slab, its mesh or a sheet's cell can be too small. A search of twice the effort from another seed, on 25 random pairs whose surface mostly stays intact, ended over 0.1 eV lower for 8 of 129 structures and as much higher for 1 (by at most 1.2 eV, or 11% of that one's binding against free atoms). It found 6 forms that the first hadn't, and missed 3. With a denser mesh (and a metal one layer thicker) or a wider sheet, the binding per atom of 12 clusters of four against free atoms moved by at most 0.09 eV (2%). Heaped less flat moved by at most 0.11 eV (10% of its mean size), but for one case whose new search missed the lowest heap, by 2.0 eV."], "members": [{"member": "2 atoms", "r²SCAN+rVV10": 0.35, "HSE06+D3(BJ)": 0.35}, {"member": "3 atoms", "r²SCAN+rVV10": 0.5, "PBEsol": 0.56, "rev-vdW-DF2": 0.44}, {"member": "4 atoms", "note": "Its own record lists doubts.", "r²SCAN+rVV10": 0.03, "PBEsol": 0.14, "rev-vdW-DF2": 0.18, "HSE06+D3(BJ)": 0.24}, {"member": "5 atoms", "note": "Its own record lists doubts.", "r²SCAN+rVV10": 0.4, "PBEsol": 0.5, "rev-vdW-DF2": 0.46}, {"member": "6 atoms", "note": "A reacted structure lies 2.0 eV lower in r²SCAN+rVV10. Its own record lists doubts.", "r²SCAN+rVV10": 0.0, "PBEsol": 0.18, "rev-vdW-DF2": 0.27, "HSE06+D3(BJ)": 0.29}], "agreement": {"margin": 0.05, "all methods": {"on_each_member's_sign": {"agree": 3, "disagree": 0, "too_close_to_tell": 2}, "on_each_pair's_order": {"agree": 6, "disagree": 0, "too_close_to_tell": 2}}, "PBEsol against r²SCAN+rVV10": {"on_each_member's_sign": {"agree": 2, "disagree": 0, "too_close_to_tell": 2}, "on_each_pair's_order": {"agree": 5, "disagree": 0, "too_close_to_tell": 1}, "mean_difference": 0.113, "mean_absolute_difference_as_percent_of_the_mean_size": 48.4, "mean_absolute_difference_in_changes_between_members_as_percent_of_their_mean_size": 19.8}, "rev-vdW-DF2 against r²SCAN+rVV10": {"on_each_member's_sign": {"agree": 2, "disagree": 0, "too_close_to_tell": 2}, "on_each_pair's_order": {"agree": 4, "disagree": 0, "too_close_to_tell": 2}, "mean_difference": 0.105, "mean_absolute_difference_as_percent_of_the_mean_size": 58.1, "mean_absolute_difference_in_changes_between_members_as_percent_of_their_mean_size": 57.8}, "HSE06+D3(BJ) against r²SCAN+rVV10": {"on_each_member's_sign": {"agree": 1, "disagree": 0, "too_close_to_tell": 2}, "on_each_pair's_order": {"agree": 2, "disagree": 0, "too_close_to_tell": 1}, "mean_difference": 0.167, "mean_absolute_difference_as_percent_of_the_mean_size": 131.6, "mean_absolute_difference_in_changes_between_members_as_percent_of_their_mean_size": 82.9}}}, {"quantity": "binding of the last atom, against a lone adatom, in eV", "methods_and_checks": ["Slab DFT in our DFT code, on the lowest flat and heaped clusters that a search with learned potentials and DFT found. Each semilocal method relaxed those, and any hybrid's or VASP's values are single points. A positive binding is a gain. One that breaks or much stretches a bond of the slab counts as reacted, and is used only where no other was found, or where most clusters react. A cluster is heaped if an atom sits on top of others, or stands over 1.2 Å above one and clearly further from the slab, so an upright one counts. Any other is called flat, and can be tilted, puckered or even three-dimensional. Either may be a saddle. This method missed our own marks against measurements. In r²SCAN+rVV10, dimers' binding on metals had a median error of 47% (0.09 eV; always guessing the measured median gives 34%), too strong in 6 of 14, with the right sign in 10 of 11 changes over 0.1 eV. Lone atoms' binding, nearly all on metals, had a median error of 26% (0.53 eV; always guessing the measured median gives 15%), too strong in 21 of 26, with the right sign in 48 of 62 changes over 0.1 eV. Whether the flat cluster of six is the lower gave the observed wetting in 50 of 59 pairs, and wrongly said 'wets' in 9 and 'does not wet' in 0, while guessing that metals alone are wetted gets 50. No nitride, silica or passivated face was among these. The search can miss a form's lowest cluster, and the slab, its mesh or a sheet's cell can be too small. A search of twice the effort from another seed, on 25 random pairs whose surface mostly stays intact, ended over 0.1 eV lower for 8 of 129 structures and as much higher for 1 (by at most 1.2 eV, or 11% of that one's binding against free atoms). It found 6 forms that the first hadn't, and missed 3. With a denser mesh (and a metal one layer thicker) or a wider sheet, the binding per atom of 12 clusters of four against free atoms moved by at most 0.09 eV (2%). Heaped less flat moved by at most 0.11 eV (10% of its mean size), but for one case whose new search missed the lowest heap, by 2.0 eV."], "members": [{"member": "2 atoms", "r²SCAN+rVV10": 0.39, "PBEsol": 0.37, "rev-vdW-DF2": 0.26, "HSE06+D3(BJ)": 0.4}, {"member": "3 atoms", "r²SCAN+rVV10": 0.68, "PBEsol": 0.68, "rev-vdW-DF2": 0.46}, {"member": "4 atoms", "note": "Its own record lists doubts.", "r²SCAN+rVV10": 0.48, "PBEsol": 0.47, "rev-vdW-DF2": 0.32}, {"member": "5 atoms", "note": "Its own record lists doubts.", "r²SCAN+rVV10": 0.73, "PBEsol": 0.7, "rev-vdW-DF2": 0.5}, {"member": "6 atoms", "note": "A reacted structure lies 2.0 eV lower in r²SCAN+rVV10. Its own record lists doubts.", "r²SCAN+rVV10": 0.5, "PBEsol": 0.49, "rev-vdW-DF2": 0.35}], "agreement": {"margin": 0.05, "all methods": {"on_each_member's_sign": {"agree": 5, "disagree": 0}, "on_each_pair's_order": {"agree": 8, "disagree": 0, "too_close_to_tell": 2}}, "PBEsol against r²SCAN+rVV10": {"on_each_member's_sign": {"agree": 5, "disagree": 0}, "on_each_pair's_order": {"agree": 8, "disagree": 0, "too_close_to_tell": 2}, "mean_difference": -0.014, "mean_absolute_difference_as_percent_of_the_mean_size": 2.5, "mean_absolute_difference_in_changes_between_members_as_percent_of_their_mean_size": 8.0}, "rev-vdW-DF2 against r²SCAN+rVV10": {"on_each_member's_sign": {"agree": 5, "disagree": 0}, "on_each_pair's_order": {"agree": 8, "disagree": 0, "too_close_to_tell": 2}, "mean_difference": -0.178, "mean_absolute_difference_as_percent_of_the_mean_size": 32.0, "mean_absolute_difference_in_changes_between_members_as_percent_of_their_mean_size": 30.7}}}, {"quantity": "energy per atom over the bulk metal, in eV", "methods_and_checks": ["Slab DFT in our DFT code, on the lowest flat and heaped clusters that a search with learned potentials and DFT found. Each semilocal method relaxed those, and any hybrid's or VASP's values are single points. A positive binding is a gain. One that breaks or much stretches a bond of the slab counts as reacted, and is used only where no other was found, or where most clusters react. A cluster is heaped if an atom sits on top of others, or stands over 1.2 Å above one and clearly further from the slab, so an upright one counts. Any other is called flat, and can be tilted, puckered or even three-dimensional. Either may be a saddle. This method missed our own marks against measurements. In r²SCAN+rVV10, dimers' binding on metals had a median error of 47% (0.09 eV; always guessing the measured median gives 34%), too strong in 6 of 14, with the right sign in 10 of 11 changes over 0.1 eV. Lone atoms' binding, nearly all on metals, had a median error of 26% (0.53 eV; always guessing the measured median gives 15%), too strong in 21 of 26, with the right sign in 48 of 62 changes over 0.1 eV. Whether the flat cluster of six is the lower gave the observed wetting in 50 of 59 pairs, and wrongly said 'wets' in 9 and 'does not wet' in 0, while guessing that metals alone are wetted gets 50. No nitride, silica or passivated face was among these. The search can miss a form's lowest cluster, and the slab, its mesh or a sheet's cell can be too small. A search of twice the effort from another seed, on 25 random pairs whose surface mostly stays intact, ended over 0.1 eV lower for 8 of 129 structures and as much higher for 1 (by at most 1.2 eV, or 11% of that one's binding against free atoms). It found 6 forms that the first hadn't, and missed 3. With a denser mesh (and a metal one layer thicker) or a wider sheet, the binding per atom of 12 clusters of four against free atoms moved by at most 0.09 eV (2%). Heaped less flat moved by at most 0.11 eV (10% of its mean size), but for one case whose new search missed the lowest heap, by 2.0 eV."], "members": [{"member": "2 atoms", "r²SCAN+rVV10": 1.19, "PBEsol": 1.1, "rev-vdW-DF2": 0.89}, {"member": "3 atoms", "r²SCAN+rVV10": 1.04, "PBEsol": 0.93, "rev-vdW-DF2": 0.77}, {"member": "4 atoms", "note": "Its own record lists doubts.", "r²SCAN+rVV10": 1.0, "PBEsol": 0.9, "rev-vdW-DF2": 0.75}, {"member": "5 atoms", "note": "Its own record lists doubts.", "r²SCAN+rVV10": 0.93, "PBEsol": 0.84, "rev-vdW-DF2": 0.7}, {"member": "6 atoms", "note": "A reacted structure lies 2.0 eV lower in r²SCAN+rVV10. Its own record lists doubts.", "r²SCAN+rVV10": 0.93, "PBEsol": 0.83, "rev-vdW-DF2": 0.7}], "agreement": {"margin": 0.04, "all methods": {"on_each_member's_sign": {"agree": 5, "disagree": 0}, "on_each_pair's_order": {"agree": 8, "disagree": 0, "too_close_to_tell": 2}}, "PBEsol against r²SCAN+rVV10": {"on_each_member's_sign": {"agree": 5, "disagree": 0}, "on_each_pair's_order": {"agree": 8, "disagree": 0, "too_close_to_tell": 2}, "mean_difference": -0.098, "mean_absolute_difference_as_percent_of_the_mean_size": 9.6, "mean_absolute_difference_in_changes_between_members_as_percent_of_their_mean_size": 7.9}, "rev-vdW-DF2 against r²SCAN+rVV10": {"on_each_member's_sign": {"agree": 5, "disagree": 0}, "on_each_pair's_order": {"agree": 8, "disagree": 0, "too_close_to_tell": 2}, "mean_difference": -0.256, "mean_absolute_difference_as_percent_of_the_mean_size": 25.1, "mean_absolute_difference_in_changes_between_members_as_percent_of_their_mean_size": 28.6}}}]}